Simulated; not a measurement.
{"formula": "Cs3LuAs2S8", "space_group": "P-1", "property": "orbital make-up of the electronic states", "method": {"name": "r²SCAN+rVV10, with Löwdin's projections of the states", "program": "our DFT code", "known_error": "In our tests on 61 crystals, our DFT code and VASP agreed within 0.05 eV on a centre and 1 point on a share nine times in ten, but another choice of orbitals often changes a share by 10 to 60% of itself, and typically moves a centre by 0.1 eV, or by 0.3 for an early metal's d and 0.7 for a metal's p."}, "notes": ["Our DFT code projects the states on free atoms' orbitals, made orthogonal by Löwdin's method, and our own script averages over energy, so counts and shares are approximate.", "A shell's centre is the mean energy of the middle 80% of its filled states, over all its element's atoms, and its marks are the means around their 10% and 90% points. Its count includes its share of the bonds, so a formally empty shell has one too.", "Energies are from the valence-band top, and states are counted down to −12 eV, or −17 for Cs 5p, Lu 5d, As 4s, As 4p and S 3p. A shell may have gaps between its marks, so its centre is a mean and needn't be a level. Weight in a distant band can pull a mark far out, and the centre too.", "The shares of the highest filled and the lowest empty state are means over any states that are degenerate with them. Those within 0.3 eV can differ, since a flatter band nearby can outweigh that state.", "The rest of the states lies in shells that aren't named, such as most elements' outer s, or in no orbital, as between the atoms. Most metals' empty p shells aren't projected on, so their neighbours' counts and shares take in part of that weight.", "The empty d shell of Cs isn't projected on, so the other atoms' shares take in part of that weight.", "The d shell of Lu is wide enough to take in part of the neighbours' states, so its weight in the filled states can be too high.", "r²SCAN puts Lu's filled 4f levels too high, so their centre is too shallow.", "These states are calculated without spin–orbit coupling, which would split Cs 5p and Lu 4f.", "The remaining notes are on the crystal's structure and ground state.", "The gap in r²SCAN+rVV10 is typically 20 to 30% too narrow, by our tests."], "values": {"filled_shells": {"Cs 5p": {"electrons_per_atom": 6.0, "centre_eV": -7.42, "lower_mark_eV": -8.1, "upper_mark_eV": -6.9}, "Lu 5d": {"electrons_per_atom": 1.8, "centre_eV": null, "lower_mark_eV": null, "upper_mark_eV": -0.8}, "Lu 4f": {"electrons_per_atom": 14.0, "centre_eV": -3.98, "lower_mark_eV": -4.1, "upper_mark_eV": -3.9}, "As 4s": {"electrons_per_atom": 1.4, "centre_eV": -12.79, "lower_mark_eV": -15.3, "upper_mark_eV": -7.9}, "As 4p": {"electrons_per_atom": 2.7, "centre_eV": null, "lower_mark_eV": null, "upper_mark_eV": -3.8}, "S 3p": {"electrons_per_atom": 4.7, "centre_eV": -1.81, "lower_mark_eV": -5.0, "upper_mark_eV": -0.3}}, "shares_within_0.3_eV_of_the_valence_band_top_percent": {"S 3p": 96, "Lu 5d": 1, "the rest": 3}, "shares_within_0.3_eV_of_the_conduction_band_bottom_percent": {"S 3p": 51, "As 4s": 24, "Lu 5d": 11, "As 4p": 2, "the rest": 13}, "shares_of_the_highest_filled_state_percent": {"S 3p": 96, "Lu 5d": 1, "the rest": 2}, "shares_of_the_lowest_empty_state_percent": {"S 3p": 49, "As 4s": 21, "Lu 5d": 6, "As 4p": 1, "the rest": 23}}, "structure": {"cell": {"a": 9.72, "b": 10.551, "c": 10.585, "alpha": 106.84, "beta": 104.73, "gamma": 114.32}, "sites": [["Cs", "1a", 0, 0, 0], ["Cs", "1d", 0.5, 0, 0], ["Cs", "2i", 0.0212, 0.7662, 0.5594], ["Cs", "2i", 0.2288, 0.4749, 0.948], ["Lu", "2i", 0.4899, 0.2232, 0.4944], ["As", "2i", 0.2435, 0.8287, 0.2441], ["As", "2i", 0.4937, 0.4006, 0.2543], ["S", "2i", 0.1301, 0.7504, 0.0151], ["S", "2i", 0.1641, 0.9745, 0.3575], ["S", "2i", 0.191, 0.6398, 0.3066], ["S", "2i", 0.3154, 0.6381, 0.6331], ["S", "2i", 0.3182, 0.3262, 0.3458], ["S", "2i", 0.3872, 0.2648, 0.0239], ["S", "2i", 0.4022, 0.3528, 0.6988], ["S", "2i", 0.4835, 0.0319, 0.6606]], "relaxed_in": "r²SCAN+rVV10", "starting_structure": "a guess, made by putting other elements into another crystal's structure, and relaxing or resizing it with learned potentials"}, "ground_state": {"method": "r²SCAN+rVV10", "program": "our DFT code", "energy_above_hull_meV_per_atom": 18, "magnetic_order": "none"}, "notes_on_the_results": {"notes": ["Part of Lu 5d lies far down, among the s bands, which pull its lower mark down to −12.4 eV, and can pull its centre too, which comes out at −3.66 eV, so neither is given as a value.", "Part of As 4p lies far down, among the s bands, which pull its lower mark down to −12.3 eV, and can pull its centre too, which comes out at −6.69 eV, so neither is given as a value.", "The highest energy at which Cs 5p holds most of the states is −6.87 eV, and the next band begins 2.15 eV above that."]}, "run_times": {"this_property": ["Our DFT code, r²SCAN+rVV10 single point with density of states (28 atoms, 3×3×3 k-mesh, 294-point k-mesh for the density of states): 1.9 min on 16 vCPUs (AMD EPYC)."]}}